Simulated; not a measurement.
{"series": "Reactions with CH3C(O)OH in the gas: protolysis, by its H–CH3C(O)O, at a precursor's H", "what_changes": "the precursor, which may be a fragment of one or the product of its earlier exchanges, and may never have been made", "about": "These values are gathered from the members' own records, and the series may have further members that aren't given here. A pair of members is compared in the methods that have both. The methods disagree on it if two put it in opposite orders, each by more than any stated margin, and it's otherwise too close to tell if one is within that margin. Signs are counted likewise. A percentage is null where the mean size is within the margin. Agreement between methods doesn't show that they're right.", "quantities": [{"quantity": "the reaction's enthalpy at 298 K, in kJ/mol", "methods_and_checks": ["Single points in def2-TZVPD in PySCF, on ωB97X-D3(BJ) structures (or in a few cases ωB97X-V's) that the learned potential OrbMol-v2 proposed, with harmonic thermal terms. Each is one reaction of free molecules in the gas, which was listed by rule, and the pair may react faster in another way. Against measurements on small molecules, ωB97M-V missed three of our five marks. Its reaction enthalpies are off by 7 kJ/mol on average (8%) in 27 cases with no transition metal, which passed, and by 20 (24%) in 14 with one, which missed. Its 16 rates of abstraction are off threefold on average, which passed. Its 12 other rates are off twentyfold, and their changes between like cases by 106%, which missed. The worst are its only two of transition metals: Ti(NMe2)4 with NH3 is ten million times too slow, for no known reason, and Fe(CO)4 with H2, which changes spin, 20,000 times too fast. Its 20 activation energies are off by 7 kJ/mol (42%), which missed. In that order CCSD(T), which lacks that Ti case, is off by 6%, 16%, elevenfold, eightfold and 21%. Four more cases have no calculated rate. Nearly all the rates are of silanes and germanes, and none is of Mo, W, Ru, Rh or Ir, nor of an exchange between centres, a silylation, an addition to an oxo or a transfer of O."], "members": [{"member": "AlH(CH3)2 + CH3C(O)OH → Al(CH3C(O)O)(CH3)2 + H2", "note": "Its own record has doubts.", "ωB97M-V": -208.2, "PW6B95-D3(BJ)": -210.2, "PBE0-D3(BJ)": -201.6, "r²SCAN-D4": -217.0}, {"member": "GeH4 + CH3C(O)OH → GeH3OC(CH3)(O) + H2", "ωB97M-V": -23.5, "PW6B95-D3(BJ)": -24.1, "PBE0-D3(BJ)": -16.9, "r²SCAN-D4": -26.4}, {"member": "RhH(CO)4 + CH3C(O)OH → Rh(CH3C(O)O)(CO)4 + H2", "ωB97M-V": 54.0, "PW6B95-D3(BJ)": 50.2, "PBE0-D3(BJ)": 61.7, "r²SCAN-D4": 44.1}, {"member": "SiH(CH3)3 + CH3C(O)OH → Si(CH3)3(OC(CH3)(O)) + H2", "ωB97M-V": -98.4, "PW6B95-D3(BJ)": -95.8, "PBE0-D3(BJ)": -88.7, "r²SCAN-D4": -100.4}, {"member": "SiH2Cl2 + CH3C(O)OH → SiHCl2OC(CH3)(O) + H2", "ωB97M-V": -84.6, "PW6B95-D3(BJ)": -82.4, "PBE0-D3(BJ)": -75.2, "r²SCAN-D4": -87.7}, {"member": "SiH2I2 + CH3C(O)OH → SiHI2OC(CH3)(O) + H2", "ωB97M-V": -74.5, "PW6B95-D3(BJ)": -73.3, "PBE0-D3(BJ)": -64.9, "r²SCAN-D4": -76.9}, {"member": "SiH3N(CH3)2 + CH3C(O)OH → SiH2(N(CH3)2)(OC(CH3)(O)) + H2", "ωB97M-V": -101.7, "PW6B95-D3(BJ)": -100.5, "PBE0-D3(BJ)": -92.0, "r²SCAN-D4": -103.2}, {"member": "SiHCl3 + CH3C(O)OH → SiCl3OC(CH3)(O) + H2", "ωB97M-V": -78.9, "PW6B95-D3(BJ)": -76.1, "PBE0-D3(BJ)": -68.8, "r²SCAN-D4": -81.9}, {"member": "TaH3Cp2 + CH3C(O)OH → TaH2(CH3C(O)O)Cp2 + H2 (Cp is cyclopentadienyl, C5H5)", "note": "Its own record has doubts.", "ωB97M-V": -48.6, "PW6B95-D3(BJ)": -51.8, "PBE0-D3(BJ)": -36.2, "r²SCAN-D4": -52.4}, {"member": "WH2Cp2 + CH3C(O)OH → WH(CH3C(O)O)Cp2 + H2 (Cp is cyclopentadienyl, C5H5)", "ωB97M-V": -17.0, "PW6B95-D3(BJ)": -18.4, "PBE0-D3(BJ)": -6.0, "r²SCAN-D4": -23.4}], "agreement": {"margin": 4.0, "all methods": {"on_each_member's_sign": {"agree": 10, "disagree": 0}, "on_each_pair's_order": {"agree": 42, "disagree": 0, "too_close_to_tell": 3}}, "PW6B95-D3(BJ) against ωB97M-V": {"on_each_member's_sign": {"agree": 10, "disagree": 0}, "on_each_pair's_order": {"agree": 43, "disagree": 0, "too_close_to_tell": 2}, "mean_difference": -0.1, "mean_absolute_difference_as_percent_of_the_mean_size": 2.7, "mean_absolute_difference_in_changes_between_members_as_percent_of_their_mean_size": 3.8}, "PBE0-D3(BJ) against ωB97M-V": {"on_each_member's_sign": {"agree": 10, "disagree": 0}, "on_each_pair's_order": {"agree": 43, "disagree": 0, "too_close_to_tell": 2}, "mean_difference": 9.28, "mean_absolute_difference_as_percent_of_the_mean_size": 11.8, "mean_absolute_difference_in_changes_between_members_as_percent_of_their_mean_size": 2.8}, "r²SCAN-D4 against ωB97M-V": {"on_each_member's_sign": {"agree": 10, "disagree": 0}, "on_each_pair's_order": {"agree": 43, "disagree": 0, "too_close_to_tell": 2}, "mean_difference": -4.38, "mean_absolute_difference_as_percent_of_the_mean_size": 5.5, "mean_absolute_difference_in_changes_between_members_as_percent_of_their_mean_size": 4.2}}}, {"quantity": "the enthalpy of the fastest path's highest saddle over the free reactants at 298 K, in kJ/mol", "methods_and_checks": ["Single points in def2-TZVPD in PySCF, on ωB97X-D3(BJ) structures (or in a few cases ωB97X-V's) that the learned potential OrbMol-v2 proposed, with harmonic thermal terms. Each is one reaction of free molecules in the gas, which was listed by rule, and the pair may react faster in another way. Against measurements on small molecules, ωB97M-V missed three of our five marks. Its reaction enthalpies are off by 7 kJ/mol on average (8%) in 27 cases with no transition metal, which passed, and by 20 (24%) in 14 with one, which missed. Its 16 rates of abstraction are off threefold on average, which passed. Its 12 other rates are off twentyfold, and their changes between like cases by 106%, which missed. The worst are its only two of transition metals: Ti(NMe2)4 with NH3 is ten million times too slow, for no known reason, and Fe(CO)4 with H2, which changes spin, 20,000 times too fast. Its 20 activation energies are off by 7 kJ/mol (42%), which missed. In that order CCSD(T), which lacks that Ti case, is off by 6%, 16%, elevenfold, eightfold and 21%. Four more cases have no calculated rate. Nearly all the rates are of silanes and germanes, and none is of Mo, W, Ru, Rh or Ir, nor of an exchange between centres, a silylation, an addition to an oxo or a transfer of O."], "members": [{"member": "AlH(CH3)2 + CH3C(O)OH → Al(CH3C(O)O)(CH3)2 + H2", "note": "Its own record has doubts.", "ωB97M-V": -112.8, "PW6B95-D3(BJ)": -115.5, "PBE0-D3(BJ)": -123.6, "r²SCAN-D4": -136.2}, {"member": "GeH4 + CH3C(O)OH → GeH3OC(CH3)(O) + H2", "ωB97M-V": 149.4, "PW6B95-D3(BJ)": 145.3, "PBE0-D3(BJ)": 136.2, "r²SCAN-D4": 127.0}, {"member": "SiH(CH3)3 + CH3C(O)OH → Si(CH3)3(OC(CH3)(O)) + H2", "ωB97M-V": 108.3, "PW6B95-D3(BJ)": 107.2, "PBE0-D3(BJ)": 99.3, "r²SCAN-D4": 88.2}, {"member": "SiH2Cl2 + CH3C(O)OH → SiHCl2OC(CH3)(O) + H2", "ωB97M-V": 74.9, "PW6B95-D3(BJ)": 71.3, "PBE0-D3(BJ)": 60.6, "r²SCAN-D4": 52.0}, {"member": "SiH2I2 + CH3C(O)OH → SiHI2OC(CH3)(O) + H2", "ωB97M-V": 75.5, "PW6B95-D3(BJ)": 70.5, "PBE0-D3(BJ)": 59.3, "r²SCAN-D4": 50.0}, {"member": "SiH3N(CH3)2 + CH3C(O)OH → SiH2(N(CH3)2)(OC(CH3)(O)) + H2", "ωB97M-V": 73.5, "PW6B95-D3(BJ)": 69.1, "PBE0-D3(BJ)": 60.7, "r²SCAN-D4": 53.4}, {"member": "SiHCl3 + CH3C(O)OH → SiCl3OC(CH3)(O) + H2", "ωB97M-V": 80.0, "PW6B95-D3(BJ)": 77.5, "PBE0-D3(BJ)": 67.4, "r²SCAN-D4": 59.9}, {"member": "TaH3Cp2 + CH3C(O)OH → TaH2(CH3C(O)O)Cp2 + H2 (Cp is cyclopentadienyl, C5H5)", "note": "Its own record has doubts.", "ωB97M-V": 85.0, "PW6B95-D3(BJ)": 79.4, "PBE0-D3(BJ)": 76.4, "r²SCAN-D4": 56.1}, {"member": "WH2Cp2 + CH3C(O)OH → WH(CH3C(O)O)Cp2 + H2 (Cp is cyclopentadienyl, C5H5)", "ωB97M-V": 155.4, "PW6B95-D3(BJ)": 149.9, "PBE0-D3(BJ)": 159.4, "r²SCAN-D4": 146.3}], "agreement": {"margin": 4.0, "all methods": {"on_each_member's_sign": {"agree": 9, "disagree": 0}, "on_each_pair's_order": {"agree": 31, "disagree": 0, "too_close_to_tell": 5}}, "PW6B95-D3(BJ) against ωB97M-V": {"on_each_member's_sign": {"agree": 9, "disagree": 0}, "on_each_pair's_order": {"agree": 32, "disagree": 0, "too_close_to_tell": 4}, "mean_difference": -3.83, "mean_absolute_difference_as_percent_of_the_mean_size": 3.8, "mean_absolute_difference_in_changes_between_members_as_percent_of_their_mean_size": 2.4}, "PBE0-D3(BJ) against ωB97M-V": {"on_each_member's_sign": {"agree": 9, "disagree": 0}, "on_each_pair's_order": {"agree": 33, "disagree": 0, "too_close_to_tell": 3}, "mean_difference": -10.4, "mean_absolute_difference_as_percent_of_the_mean_size": 11.1, "mean_absolute_difference_in_changes_between_members_as_percent_of_their_mean_size": 7.9}, "r²SCAN-D4 against ωB97M-V": {"on_each_member's_sign": {"agree": 9, "disagree": 0}, "on_each_pair's_order": {"agree": 31, "disagree": 0, "too_close_to_tell": 5}, "mean_difference": -21.4, "mean_absolute_difference_as_percent_of_the_mean_size": 21.0, "mean_absolute_difference_in_changes_between_members_as_percent_of_their_mean_size": 7.6}}}]}